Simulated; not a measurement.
{"series": "Adsorption of HBr on hydroxylated Al₂O₃", "what_changes": "its form and face", "about": "These values are gathered from the members' own records, and the series may have further members that aren't given here. A pair of members is compared in the methods that have both. The methods disagree on it if two put it in opposite orders, each by more than any stated margin, and it's otherwise too close to tell if one is within that margin. Signs are counted likewise. A percentage is null where the mean size is within the margin. Agreement between methods doesn't show that they're right.", "quantities": [{"quantity": "adsorption energy, in eV", "methods_and_checks": ["Plane-wave PAW DFT, with one adsorbate in a periodic slab's cell. A learned potential proposed the poses, r²SCAN+rVV10 relaxed the best, and the other functionals took its lowest structure, which they relaxed again on metals and left as it was elsewhere, so another form may be lower in them. Each value is for the lowest structure found in which the adsorbate stays whole, counted from the clean slab and the free adsorbate, and is negative for binding. A member that reacted in every start, or in effect in its lowest structure, is missing. Reactions weren't searched for and no barrier was calculated, so a member with no remark on a lower product may be only metastable too. Members can also differ in their cell, as each one's coverage shows, and unlike surfaces in their slab's thickness and in how fully they're ended."], "members": [{"member": "hydroxylated α-Al₂O₃(0001), with 15.3 bridging OH per nm²", "note": "0.7 per nm²; no bond to the surface; the search also met a lower product of a reaction, at -1.19 eV in r²SCAN+rVV10; its class is unchecked against measurements", "r²SCAN+rVV10": -0.31, "rev-vdW-DF2": -0.29, "RPBE-D3": -0.32, "HSE06-D3": -0.35, "ωB97M-V": -0.3}, {"member": "hydroxylated α-Al₂O₃(1-102), with 4.1 terminal OH and 4.1 bridging OH per nm²", "note": "0.8 per nm²; Br partly bonded to the surface's Al at 2.83 Å; counted from a metastable form of the clean slab; the search also met a lower product of a reaction, at -2.14 eV in r²SCAN+rVV10; its class is unchecked against measurements", "r²SCAN+rVV10": -0.43, "rev-vdW-DF2": -0.31, "RPBE-D3": -0.31, "HSE06-D3": -0.47, "ωB97M-V": -0.44}, {"member": "amorphous Al₂O₃ with 7.2 OH per nm²", "note": "0.9 per nm²; hydrogen-bonded; counted from a metastable form of the clean slab; the search also met a lower product of a reaction, at -1.45 eV in r²SCAN+rVV10; its class is unchecked against measurements", "r²SCAN+rVV10": -0.52, "rev-vdW-DF2": -0.47, "RPBE-D3": -0.5, "HSE06-D3": -0.54, "ωB97M-V": -0.44}], "agreement": {"margin": 0.05, "all methods": {"on_each_member's_sign": {"agree": 3, "disagree": 0}, "on_each_pair's_order": {"agree": 1, "disagree": 0, "too_close_to_tell": 2}}, "rev-vdW-DF2 against r²SCAN+rVV10": {"on_each_member's_sign": {"agree": 3, "disagree": 0}, "on_each_pair's_order": {"agree": 2, "disagree": 0, "too_close_to_tell": 1}, "mean_difference": 0.0633, "mean_absolute_difference_as_percent_of_the_mean_size": 15.1, "mean_absolute_difference_in_changes_between_members_as_percent_of_their_mean_size": 47.6}, "RPBE-D3 against r²SCAN+rVV10": {"on_each_member's_sign": {"agree": 3, "disagree": 0}, "on_each_pair's_order": {"agree": 2, "disagree": 0, "too_close_to_tell": 1}, "mean_difference": 0.0433, "mean_absolute_difference_as_percent_of_the_mean_size": 11.9, "mean_absolute_difference_in_changes_between_members_as_percent_of_their_mean_size": 61.9}, "HSE06-D3 against r²SCAN+rVV10": {"on_each_member's_sign": {"agree": 3, "disagree": 0}, "on_each_pair's_order": {"agree": 3, "disagree": 0}, "mean_difference": -0.0333, "mean_absolute_difference_as_percent_of_the_mean_size": 7.9, "mean_absolute_difference_in_changes_between_members_as_percent_of_their_mean_size": 9.5}, "ωB97M-V against r²SCAN+rVV10": {"on_each_member's_sign": {"agree": 3, "disagree": 0}, "on_each_pair's_order": {"agree": 2, "disagree": 0, "too_close_to_tell": 1}, "mean_difference": 0.0267, "mean_absolute_difference_as_percent_of_the_mean_size": 7.9, "mean_absolute_difference_in_changes_between_members_as_percent_of_their_mean_size": 42.9}}}]}